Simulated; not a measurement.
{"formula": "V2W7", "space_group": "P-3m1", "property": "plasma frequency and Fermi velocity", "method": {"name": "r²SCAN", "program": "The DFT code and BoltzTraP2 26.3.1", "known_error": "In our tests on 28 metals, its plasma frequencies missed the measured ones by 13% in the median and were mostly too high, most of all in the magnets Fe and FeSn, at 1.7 and 2.6 times the measured."}, "notes": ["BoltzTraP2 interpolated the bands from 3472 irreducible k-points. The sums over the Fermi surface are at 300 K, without spin–orbit coupling. The plasma frequency is Drude's, unscreened. All electrons are taken to have one mean free path λ, which isn't calculated. Correlations that make electrons heavier are left out."], "values": {"plasma_frequency_eV": 6.27, "rms_fermi_velocity_1e5_m_per_s": 7.84, "resistivity_times_mean_free_path_1e-16_ohm_m2": 10.5, "lowest_plasma_frequency_eV": 6.02, "highest_plasma_frequency_eV": 6.4, "resistivity_times_mean_free_path_along_best_axis_1e-16_ohm_m2": 10.3, "resistivity_times_mean_free_path_along_worst_axis_1e-16_ohm_m2": 10.9}, "structure": {"cell": {"a": 4.425, "c": 8.123}, "sites": [["V", "2d", "1/3", "2/3", 0.2214], ["W", "1a", 0, 0, 0], ["W", "2c", 0, 0, 0.332], ["W", "2d", "1/3", "2/3", 0.5565], ["W", "2d", "1/3", "2/3", 0.8887]], "relaxed_in": "r²SCAN", "starting_structure": "a guess, made by putting other elements into another crystal's structure, and relaxing or resizing it with learned potentials"}, "ground_state": {"method": "r²SCAN", "program": "dft", "energy_above_hull_meV_per_atom": 0, "magnetic_order": "none"}, "notes_on_the_results": {"notes": ["The plasma frequency is 6.40 eV in the ab plane and 6.02 along c, with a root mean square of 6.27.", "The resistivity times λ is 10.3 × 10⁻¹⁶ Ω m² in the ab plane and 10.9 along c, with a harmonic mean of 10.5."]}, "run_times": {"this_property": ["r²SCAN single point with band energies (9 atoms, 375 k-points, bands at 76 k-points): 9 s on 4 vCPUs (AMD EPYC).", "r²SCAN single point with band energies, 10 runs (9 atoms, 375 k-points): from 9 s (bands at 320 k-points) to 35 s (bands at 1,157 k-points) on 16 vCPUs, summing to 2.8 min.", "BoltzTraP2, band interpolation and Boltzmann transport, 4 runs (9 atoms): from 12 s (5 bands, 76 irreducible k-points) to 24 s (5 bands, 1,255 irreducible k-points) on 4 vCPUs (AMD EPYC), summing to 73 s.", "BoltzTraP2, band interpolation and Boltzmann transport (9 atoms, 6 bands, 3,472 irreducible k-points): 2.4 min on 32 vCPUs (AMD EPYC).", "Together these used 2.1 vCPU-hours."]}}